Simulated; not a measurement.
{"formula": "YPd4In6", "space_group": "I-42m", "property": "orbital make-up of the electronic states", "method": {"name": "r²SCAN, with Löwdin's projections of the states", "program": "our DFT code", "known_error": "In our tests on 61 crystals, our DFT code and VASP agreed within 0.05 eV on a centre and 1 point on a share nine times in ten, but another choice of orbitals often changes a share by 10 to 60% of itself, and typically moves a centre by 0.1 eV, or by 0.3 for an early metal's d and 0.7 for a metal's p."}, "notes": ["Our DFT code projects the states on free atoms' orbitals, made orthogonal by Löwdin's method, and our own script averages over energy, so counts and shares are approximate.", "A shell's centre is the mean energy of the middle 80% of its filled states, over all its element's atoms, and its marks are the means around their 10% and 90% points. Its count includes its share of the bonds, so a formally empty shell has one too.", "Energies are from the Fermi level, and states are counted down to −12 eV, or −17 for Y 4d, In 5s and In 5p. A shell may have gaps between its marks, so its centre is a mean and needn't be a level. Weight in a distant band can pull a mark far out, and the centre too.", "Densities of states are of both spins, and are converged to about 5%, except beside narrow peaks and in dips. Those at the Fermi level are averaged over about 0.1 eV, so beside a steep edge they take in its tail.", "The rest of the states lies in shells that aren't named, such as most elements' outer s, or in no orbital, as between the atoms. Most metals' empty p shells aren't projected on, so their neighbours' counts and shares take in part of that weight.", "The d shell of Y is wide enough to take in part of the neighbours' states, so its weight in the filled states and at the Fermi level can be too high.", "These states are calculated without spin–orbit coupling, which would split In 5p."], "values": {"filled_shells": {"Y 4d": {"electrons_per_atom": 1.9, "centre_eV": -2.16, "lower_mark_eV": -5.8, "upper_mark_eV": -0.2}, "Pd 4d": {"electrons_per_atom": 9.3, "centre_eV": -3.31, "lower_mark_eV": -4.7, "upper_mark_eV": -2.1}, "In 5s": {"electrons_per_atom": 1.2, "centre_eV": -5.46, "lower_mark_eV": -7.8, "upper_mark_eV": -1.6}, "In 5p": {"electrons_per_atom": 2.0, "centre_eV": -2.78, "lower_mark_eV": -6.6, "upper_mark_eV": -0.3}}, "states_at_the_fermi_level_per_eV_per_atom": 0.33, "mean_states_per_eV_per_atom_in_ranges_from_the_fermi_level": {"−1.5 to 0 eV": 0.45, "−0.3 to 0 eV": 0.55, "0 to 0.3 eV": 0.24, "0 to 1.5 eV": 0.31}, "shares_at_the_fermi_level_percent": {"In 5p": 57, "Pd 4d": 16, "Y 4d": 15, "In 5s": 6, "the rest": 6}, "states_at_the_fermi_level_per_eV_per_atom_of_its_element": {"Y 4d": 0.52, "Pd 4d": 0.15, "In 5s": 0.037, "In 5p": 0.34}}, "structure": {"cell": {"a": 6.967, "c": 9.902}, "sites": [["Y", "2a", 0, 0, 0], ["Pd", "8i", 0.1812, 0.1812, 0.4279], ["In", "4c", 0, 0.5, 0], ["In", "8i", 0.169, 0.169, 0.7072]], "relaxed_in": "r²SCAN", "starting_structure": "a guess, made by putting other elements into a known structure and scaling its cell"}, "ground_state": {"method": "r²SCAN", "program": "our DFT code", "energy_above_hull_meV_per_atom": 53, "magnetic_order": "none"}, "notes_on_the_results": {"notes": ["Within 1.5 eV of the Fermi level the density of states, per eV and atom and averaged over about 0.1 eV, is highest (0.63) at −0.25 eV. It stays above half of that from −1.83 to +0.03 eV, which reaches beyond those 1.5 eV. Within 1.5 eV of the Fermi level it is lowest (0.20) at +1.15 eV."]}, "run_times": {"this_property": ["Our DFT code, r²SCAN single point with density of states (11 atoms, 7×7×7 k-mesh, 13×13×13 k-mesh for the density of states): 59 s on 16 vCPUs (AMD EPYC)."]}}